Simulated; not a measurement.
{"series": "The size of an interstitial Fe in crystals with a gap, at the charge +3", "what_changes": "the host", "about": "These values are gathered from the members' own records, and the series may have further members that aren't given here. A pair of members is compared in the methods that have both. The methods disagree on it if two put it in opposite orders, each by more than any stated margin, and it's otherwise too close to tell if one is within that margin. Signs are counted likewise. A percentage is null where the mean size is within the margin. Agreement between methods doesn't show that they're right.", "quantities": [{"quantity": "the relaxation volume with the Fermi level tied to the conduction band's edge, in Å³", "methods_and_checks": ["Plane-wave PAW DFT, from supercells' stresses, with each method on its own lattice. Against measurements, and as a share of their mean size, HSE06 missed the volumes of 12 dopants in Si, Ge, GaAs and diamond by 20% on average, the pressure shifts of 16 levels in Si, Ge, GaAs and InP by 19%, and the traceless dipoles of 6 defects in Si and diamond by 26%, with every clear sign right. Most of those levels' shifts are largely the band's own. No other host was checked, and so no oxide or nitride."], "members": [{"member": "monoclinic HfO2", "HSE06": 8.0, "DD-r²SCAN": 9.9, "r²SCAN": 9.4}, {"member": "wurtzite GaN", "HSE06": 33.4, "DD-r²SCAN": 32.6, "r²SCAN": 32.9, "HSEsol": 31.9}, {"member": "α-Al2O3", "HSE06": 37.9, "DD-r²SCAN": 37.0, "r²SCAN": 37.5}], "agreement": {"margin": 0.7, "all methods": {"on_each_member's_sign": {"agree": 3, "disagree": 0}, "on_each_pair's_order": {"agree": 3, "disagree": 0}}, "DD-r²SCAN against HSE06": {"on_each_member's_sign": {"agree": 3, "disagree": 0}, "on_each_pair's_order": {"agree": 3, "disagree": 0}, "mean_difference": 0.0667, "mean_absolute_difference_as_percent_of_the_mean_size": 4.5, "mean_absolute_difference_in_changes_between_members_as_percent_of_their_mean_size": 9.4}, "r²SCAN against HSE06": {"on_each_member's_sign": {"agree": 3, "disagree": 0}, "on_each_pair's_order": {"agree": 3, "disagree": 0}, "mean_difference": 0.167, "mean_absolute_difference_as_percent_of_the_mean_size": 2.9, "mean_absolute_difference_in_changes_between_members_as_percent_of_their_mean_size": 6.4}}}]}